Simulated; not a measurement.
{"series": "Wet etching by water, helped by H₂SO₄, with 3 further water molecules: Si–OSiH₃, with OSiH₃ or CH₃ on the centre", "what_changes": "the number of CH₃ groups on the centre", "about": "These values are gathered from the members' own records, and the series may have further members that aren't given here. A pair of members is compared in the methods that have both. The methods disagree on it if two put it in opposite orders, each by more than any stated margin, and it's otherwise too close to tell if one is within that margin. Signs are counted likewise. A percentage is null where the mean size is within the margin. Agreement between methods doesn't show that they're right.", "quantities": [{"quantity": "the free-energy barrier at 25 °C, in kJ/mol, as the largest rise from the separate reactants, their complex or an intermediate", "methods_and_checks": ["Each cluster is a free molecule, whose name gives the bond that breaks after a dash, or as atoms 1 and 2 of its SMILES, and one step's rate isn't a film's etch rate. The functionals' values are def2-TZVPD single points by PySCF 2.15.1, in SMD water unless another continuum is named, on B3LYP-D4's structures, which a learned potential proposed, and with B3LYP-D4's vibrations. Any CCSD(T) is Psi4 1.11's DLPNO, with MP2's correction to the basis limit and ωB97M-V's solvation. The separate reactants are the cluster alone, and the etchant with its waters, each at 1 mol/L but for water, which is pure. Every method's barrier is along the path whose top is the lowest found by ωB97M-V, though it may start from a minimum beside that path, and every method's highest free energy is on that same path, which needn't be the lowest by the other methods. These calculations missed their check against measurements. ωB97M-V's barriers are 13 kJ/mol (17%) off on average for molecules in water, and order 49 of 53 clearly different pairs rightly, but its differences are about as far off as the measured ones are large. Against films' etch rates it's 27 kJ/mol (30%) off for Si, Ge and their compounds, and 44 (54%) too low for metals' oxides. It orders only 24 of 35 clear pairs of films rightly, and wrongly makes nitride faster than silica in dilute HF, and Ge slower than Si in H₂O₂.", "Water's own path also runs in such a bath, so a barrier above water's doesn't mean that this etchant slows the step.", "The etchant's parts start together, and the cost of bringing them together from a dilute bath is left out."], "members": [{"member": "Si(OSiH₃)₂(CH₃)–OSiH₃", "note": "Associative. Its zero leaves out the coming together of HSO₄⁻ and H₃O⁺ from a dilute bath, whose free energy is +13 kJ/mol by ωB97M-V at 1 mol/L, from three waters round each.", "ωB97M-V": 83.4, "PBE0-D3(BJ)": 90.8, "r²SCAN-D4": 88.8, "LC-ωPBE-D3(BJ)": 82.8, "ωB97M-V in C-PCM": 83.4}, {"member": "Si(CH₃)₃–OSiH₃", "note": "Associative. Its zero leaves out the coming together of HSO₄⁻ and H₃O⁺ from a dilute bath, whose free energy is +13 kJ/mol by ωB97M-V at 1 mol/L, from three waters round each.", "ωB97M-V": 87.3, "PBE0-D3(BJ)": 95.3, "r²SCAN-D4": 95.7, "LC-ωPBE-D3(BJ)": 91.4, "ωB97M-V in C-PCM": 86.2}], "agreement": {"margin": 4.0, "all methods": {"on_each_member's_sign": {"agree": 2, "disagree": 0}, "on_each_pair's_order": {"agree": 0, "disagree": 0, "too_close_to_tell": 1}}, "PBE0-D3(BJ) against ωB97M-V": {"on_each_member's_sign": {"agree": 2, "disagree": 0}, "on_each_pair's_order": {"agree": 0, "disagree": 0, "too_close_to_tell": 1}, "mean_difference": 7.7, "mean_absolute_difference_as_percent_of_the_mean_size": 9.0, "mean_absolute_difference_in_changes_between_members_as_percent_of_their_mean_size": null}, "r²SCAN-D4 against ωB97M-V": {"on_each_member's_sign": {"agree": 2, "disagree": 0}, "on_each_pair's_order": {"agree": 0, "disagree": 0, "too_close_to_tell": 1}, "mean_difference": 6.9, "mean_absolute_difference_as_percent_of_the_mean_size": 8.1, "mean_absolute_difference_in_changes_between_members_as_percent_of_their_mean_size": null}, "LC-ωPBE-D3(BJ) against ωB97M-V": {"on_each_member's_sign": {"agree": 2, "disagree": 0}, "on_each_pair's_order": {"agree": 0, "disagree": 0, "too_close_to_tell": 1}, "mean_difference": 1.75, "mean_absolute_difference_as_percent_of_the_mean_size": 2.8, "mean_absolute_difference_in_changes_between_members_as_percent_of_their_mean_size": null}, "ωB97M-V in C-PCM against ωB97M-V": {"on_each_member's_sign": {"agree": 2, "disagree": 0}, "on_each_pair's_order": {"agree": 0, "disagree": 0, "too_close_to_tell": 1}, "mean_difference": -0.55, "mean_absolute_difference_as_percent_of_the_mean_size": 0.6, "mean_absolute_difference_in_changes_between_members_as_percent_of_their_mean_size": null}}}, {"quantity": "the path's highest free energy above the separate reactants at 25 °C, in kJ/mol", "methods_and_checks": ["Each cluster is a free molecule, whose name gives the bond that breaks after a dash, or as atoms 1 and 2 of its SMILES, and one step's rate isn't a film's etch rate. The functionals' values are def2-TZVPD single points by PySCF 2.15.1, in SMD water unless another continuum is named, on B3LYP-D4's structures, which a learned potential proposed, and with B3LYP-D4's vibrations. Any CCSD(T) is Psi4 1.11's DLPNO, with MP2's correction to the basis limit and ωB97M-V's solvation. The separate reactants are the cluster alone, and the etchant with its waters, each at 1 mol/L but for water, which is pure. Every method's barrier is along the path whose top is the lowest found by ωB97M-V, though it may start from a minimum beside that path, and every method's highest free energy is on that same path, which needn't be the lowest by the other methods. These calculations missed their check against measurements. ωB97M-V's barriers are 13 kJ/mol (17%) off on average for molecules in water, and order 49 of 53 clearly different pairs rightly, but its differences are about as far off as the measured ones are large. Against films' etch rates it's 27 kJ/mol (30%) off for Si, Ge and their compounds, and 44 (54%) too low for metals' oxides. It orders only 24 of 35 clear pairs of films rightly, and wrongly makes nitride faster than silica in dilute HF, and Ge slower than Si in H₂O₂.", "Water's own path also runs in such a bath, so a barrier above water's doesn't mean that this etchant slows the step.", "The etchant's parts start together, and the cost of bringing them together from a dilute bath is left out."], "members": [{"member": "Si(OSiH₃)₂(CH₃)–OSiH₃", "ωB97M-V": 83.4, "PBE0-D3(BJ)": 90.8, "r²SCAN-D4": 88.8, "LC-ωPBE-D3(BJ)": 82.8, "ωB97M-V in C-PCM": 83.4}, {"member": "Si(CH₃)₃–OSiH₃", "ωB97M-V": 87.3, "PBE0-D3(BJ)": 95.3, "r²SCAN-D4": 95.7, "LC-ωPBE-D3(BJ)": 91.4, "ωB97M-V in C-PCM": 86.2}], "agreement": {"margin": 4.0, "all methods": {"on_each_member's_sign": {"agree": 2, "disagree": 0}, "on_each_pair's_order": {"agree": 0, "disagree": 0, "too_close_to_tell": 1}}, "PBE0-D3(BJ) against ωB97M-V": {"on_each_member's_sign": {"agree": 2, "disagree": 0}, "on_each_pair's_order": {"agree": 0, "disagree": 0, "too_close_to_tell": 1}, "mean_difference": 7.7, "mean_absolute_difference_as_percent_of_the_mean_size": 9.0, "mean_absolute_difference_in_changes_between_members_as_percent_of_their_mean_size": null}, "r²SCAN-D4 against ωB97M-V": {"on_each_member's_sign": {"agree": 2, "disagree": 0}, "on_each_pair's_order": {"agree": 0, "disagree": 0, "too_close_to_tell": 1}, "mean_difference": 6.9, "mean_absolute_difference_as_percent_of_the_mean_size": 8.1, "mean_absolute_difference_in_changes_between_members_as_percent_of_their_mean_size": null}, "LC-ωPBE-D3(BJ) against ωB97M-V": {"on_each_member's_sign": {"agree": 2, "disagree": 0}, "on_each_pair's_order": {"agree": 0, "disagree": 0, "too_close_to_tell": 1}, "mean_difference": 1.75, "mean_absolute_difference_as_percent_of_the_mean_size": 2.8, "mean_absolute_difference_in_changes_between_members_as_percent_of_their_mean_size": null}, "ωB97M-V in C-PCM against ωB97M-V": {"on_each_member's_sign": {"agree": 2, "disagree": 0}, "on_each_pair's_order": {"agree": 0, "disagree": 0, "too_close_to_tell": 1}, "mean_difference": -0.55, "mean_absolute_difference_as_percent_of_the_mean_size": 0.6, "mean_absolute_difference_in_changes_between_members_as_percent_of_their_mean_size": null}}}]}